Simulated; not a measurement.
{"subject": "Diffusion of Cu along the coincidence interface of Rh(111) with Al-terminated α-Al2O3(0001)", "series": ["Solutes and the host's own atoms diffusing along the coincidence interface of Rh(111) with Al-terminated α-Al2O3(0001), in which the moving element changes", "Diffusion of Cu along interfaces of Rh (fcc), in which the liner or cap changes"], "method": "Plane-wave PAW r²SCAN, at a cutoff of 540 eV, with no spin–orbit coupling, zero-point energy, tunnelling or entropy. The periodic cell has 164 sites and one defect, 9.3 Å from its images. Its size is fixed, as are the atoms at its second interface, 15.2 Å away through the Rh and 9.7 Å on the other side. The perfect crystal's cell has 108 sites, and meshes that are about as dense. A learned potential proposed the defect's forms and the hops between them, some of several atoms at once, from 4.5 Å into the Rh, where heights are negative, to 1.0 Å beyond the interface. The guest wasn't tried on the sites of the Al2O3 or inside that, where it may lie lower. An optimiser of ours then relaxed on r²SCAN's forces the forms that might be lowest, and the forms and saddles of the lowest routes, aiming at 0.03 eV/Å, on 6 k-points and with a Gaussian smearing of 0.25 eV. Those runs had no spin. It passed by those of the host's hops that the potential, corrected by the case's DFT results, put about 0.3 eV or more under their route's top. Hops in which atoms pass from site to site in a ring round the cell were left out. Each relaxed hop was traced from end to end, in steps that move no atom by more than about 1 Å, so a short one may have no points but its ends and its top. No frequencies were calculated. Each energy is a single point on 33 k-points, with a search for lower electronic states, extrapolated from a smearing of 0.15 eV. There the program solves a few k-points and interpolates to the rest, and the search's trials take a coarser mesh. The other methods are such single points on r²SCAN's deciding structures, on 33 k-points, scaled to their own volume of Rh: PBEsol (510 eV, lengths × 0.9943) and RPBE (510 eV, lengths × 1.0142). Lengths, charges and moments are r²SCAN's. A route is a chain of hops that carries Cu on without end, at least partly along the named direction, and its migration barrier is its highest point over that defect's lowest form. A guest and its vacancy or extra atom travel together, within about half the cell's width, so routes on which they part are left out. Each activation energy counts from the lowest state in its own cell, so where the interface binds the mover it can have a higher one than the crystal and still carry more. An activation energy adds the cost of forming that defect from the lowest state of Cu in the same cell, with the host's atoms taken from or given to the perfect crystal.", "known_errors": "In random cases without a gap, a second search, twice as hard and on another potential, changed the easiest direction's value by 0.03 eV on average (2% of the mean value), and by over 0.1 eV in 4 of 32, and the other direction's by 0.02 eV on average (1% of the mean value), and by over 0.1 eV in 3 of 32. In tests, mostly of metals' grain boundaries, a new search in a cell of about twice the area changed the easiest direction's value by 0.15 eV on average (8% of the mean value), and by over 0.1 eV in 7 of 12, and the other direction's by 0.13 eV on average (6% of the mean value), and by over 0.1 eV in 3 of 11. One ordered boundary or interface at 0 K isn't a real one, which is more disordered and has many routes.", "lab_check": "This sort missed its lab check, of activation energies along wires' interfaces. Differences between liners or caps were off by 0.39 eV, or 128% of their measured size. Real liners and caps are often amorphous, and ours are crystals.", "clean_interface": {"method": "r²SCAN", "surface_cells_of_wire_and_partner": [3, 1], "angle_between_their_shortest_lattice_vectors_deg": 30.0, "wire_strain_percent": 0, "partner_principal_strains_percent": [-2.2, -2.2], "wire_thickness_A": 15.2, "partner_thickness_A": 9.7, "wire_atoms_in_a_full_layer": 12, "wire_atoms_added_at_the_interface": 0, "wires_outer_layers": [{"atoms": 12, "spacing_from_the_partners_first_layer_A": 1.94}], "pairs_across_the_interface": {"Rh-Al": {"shortest_A": 2.54, "within_3.16_A": {"pairs_per_nm2": 16.0, "mean_A": 2.54}}, "Rh-O": {"shortest_A": 2.33, "within_2.5_A": {"pairs_per_nm2": 16.0, "mean_A": 2.33}}}, "work_of_separation_J_m2": 1.43, "work_of_parting_one_layer_within_the_wire_J_m2": 4.7, "found_by": "learned potentials' searches over translations and the number of the wire's atoms, with the lowest forms relaxed in r²SCAN. The orientation and termination were chosen, and the interface was kept sharp.", "works_between_the_materials": "They're of this form in a slab with the oxide's far face bare, since a second interface raises them."}, "in_the_perfect_crystal": [{"defect": "Cu on a site", "searched": {"PET-MAD": {"starts": 5, "forms": 1}, "r²SCAN": {"forms": 1}}, "forms": [{"form": "A", "Cu": {"neighbours_A": {"Rh": [2.68, 2.68, 2.68, 2.68, 2.68, 2.68, 2.68, 2.68, 2.68, 2.68, 2.68, 2.68]}, "next_atom_beyond_those_A": 3.79, "Voronoi_volume_A3": 13.6, "from_the_nearest_Rh_site_A": 0.0, "Bader_charge_e": 0.24}, "over_the_lowest_form_eV": {"r²SCAN": 0.0}}], "lowest_form_over_the_lowest_state_of_Cu_here_eV": {"r²SCAN": 0.0, "PBEsol": 0.0, "RPBE": 0.0}}, {"defect": "Cu in place of Rh, with one Rh vacancy", "searched": {"PET-MAD": {"starts": 20, "forms": 4, "paths": 6}, "r²SCAN": {"forms": 4, "paths": 2}}, "forms": [{"form": "A", "Cu": {"neighbours_A": {"Rh": [2.67, 2.67, 2.68, 2.68, 2.68, 2.68, 2.68, 2.68, 2.69, 2.69, 2.7, 2.7]}, "next_atom_beyond_those_A": 3.79, "Voronoi_volume_A3": 13.6, "from_the_nearest_Rh_site_A": 0.01, "Bader_charge_e": 0.24}, "emptiest_Rh_site_before_it_was_emptied": {"neighbours_A": {"Rh": [2.69, 2.69, 2.69, 2.69, 2.69, 2.69, 2.69, 2.69, 2.69, 2.69, 2.69, 2.69]}, "next_atom_beyond_those_A": 3.8, "Voronoi_volume_A3": 13.7}, "nearest_atom_to_that_site_now_A": 2.64, "Cu_to_that_A": 4.65, "over_the_lowest_form_eV": {"r²SCAN": 0.0}}, {"form": "B", "Cu": {"neighbours_A": {"Rh": [2.67, 2.67, 2.67, 2.68, 2.68, 2.68, 2.68, 2.68, 2.68, 2.68, 2.7, 2.72]}, "next_atom_beyond_those_A": 3.79, "Voronoi_volume_A3": 13.7, "from_the_nearest_Rh_site_A": 0.01, "Bader_charge_e": 0.25}, "emptiest_Rh_site_before_it_was_emptied": {"neighbours_A": {"Rh": [2.69, 2.69, 2.69, 2.69, 2.69, 2.69, 2.69, 2.69, 2.69, 2.69, 2.69, 2.69]}, "next_atom_beyond_those_A": 3.8, "Voronoi_volume_A3": 13.7}, "nearest_atom_to_that_site_now_A": 2.64, "Cu_to_that_A": 5.37, "over_the_lowest_form_eV": {"r²SCAN": 0.02}}, {"form": "C", "Cu": {"neighbours_A": {"Rh": [2.64, 2.64, 2.64, 2.64, 2.67, 2.67, 2.7, 2.7, 2.7, 2.7, 2.73]}, "next_atom_beyond_those_A": 3.72, "Voronoi_volume_A3": 14.6, "from_the_nearest_Rh_site_A": 0.05, "Bader_charge_e": 0.23}, "emptiest_Rh_site_before_it_was_emptied": {"neighbours_A": {"Rh": [2.69, 2.69, 2.69, 2.69, 2.69, 2.69, 2.69, 2.69, 2.69, 2.69, 2.69, 2.69]}, "next_atom_beyond_those_A": 3.8, "Voronoi_volume_A3": 13.7}, "nearest_atom_to_that_site_now_A": 2.64, "Cu_to_that_A": 2.64, "over_the_lowest_form_eV": {"r²SCAN": 0.03}}, {"form": "D", "Cu": {"neighbours_A": {"Rh": [2.67, 2.67, 2.67, 2.67, 2.68, 2.68, 2.68, 2.68, 2.69, 2.69, 2.69, 2.69]}, "next_atom_beyond_those_A": 3.78, "Voronoi_volume_A3": 13.6, "from_the_nearest_Rh_site_A": 0.01, "Bader_charge_e": 0.23}, "emptiest_Rh_site_before_it_was_emptied": {"neighbours_A": {"Rh": [2.69, 2.69, 2.69, 2.69, 2.69, 2.69, 2.69, 2.69, 2.69, 2.69, 2.69, 2.69]}, "next_atom_beyond_those_A": 3.8, "Voronoi_volume_A3": 13.7}, "nearest_atom_to_that_site_now_A": 2.64, "Cu_to_that_A": 3.79, "over_the_lowest_form_eV": {"r²SCAN": 0.09}}], "lowest_form_over_the_lowest_state_of_Cu_here_eV": {"r²SCAN": 1.79, "PBEsol": 2.03, "RPBE": 1.68}, "main_hops": [{"hop": 1, "between_forms": ["C", "C"], "atoms_that_move_A": [["Cu", 2.58]], "Cu_at_the_top": {"neighbours_A": {"Rh": [2.41, 2.41, 2.41, 2.42]}, "next_atom_beyond_those_A": 2.93, "Voronoi_volume_A3": 16.9, "Bader_charge_e": 0.28}, "top_over_its_two_ends_eV": {"r²SCAN": [0.89, 0.89]}, "top_over_the_lowest_form_eV": {"r²SCAN": 0.92}}, {"hop": 2, "between_forms": ["C", "C"], "atoms_that_move_A": [["Rh", 2.62]], "Rh_at_the_top": {"neighbours_A": {"Cu": [2.42], "Rh": [2.43, 2.47, 2.5, 2.83, 2.83, 2.99, 2.99]}, "next_atom_beyond_those_A": 3.45, "Voronoi_volume_A3": 17.1, "Bader_charge_e": 0.04}, "top_over_its_two_ends_eV": {"r²SCAN": [1.63, 1.63]}, "top_over_the_lowest_form_eV": {"r²SCAN": 1.65}}], "lowest_route_in_any_direction": {"hops_in_a_repeat": 4, "repeat_A": 2.69, "highest_hop": 2, "migration_barrier_eV": {"r²SCAN": 1.65, "PBEsol": 1.76, "RPBE": 1.54}}}, {"defect": "Cu as an interstitial, or on a site beside an interstitial Rh atom", "not_calculated": "The learned potential put this defect's forms, and any routes that it found, over 1 eV above another's."}], "at_the_interface": [{"defect": "Cu on a site", "searched": {"PET-MAD": {"starts": 20, "forms": 4}, "r²SCAN": {"forms": 4}}, "forms": [{"form": "A", "Cu": {"height_A": -1.04, "neighbours_A": {"O": [2.48], "Al": [2.53], "Rh": [2.6, 2.61, 2.62, 2.62, 2.64, 2.64, 2.65, 2.76, 2.77]}, "next_atom_beyond_those_A": 3.52, "Voronoi_volume_A3": 13.5, "from_the_nearest_Rh_site_A": 0.1, "moment_muB": 0.01}, "over_the_lowest_form_eV": {"r²SCAN": 0.0}}, {"form": "B", "Cu": {"height_A": -3.19, "neighbours_A": {"Rh": [2.64, 2.65, 2.65, 2.66, 2.66, 2.66, 2.67, 2.67, 2.67, 2.67, 2.67, 2.67]}, "next_atom_beyond_those_A": 3.76, "Voronoi_volume_A3": 13.4, "from_the_nearest_Rh_site_A": 0.04, "moment_muB": -0.0}, "over_the_lowest_form_eV": {"r²SCAN": 0.07}}], "lowest_form_over_the_lowest_state_of_Cu_here_eV": {"r²SCAN": 0.0, "PBEsol": 0.0, "RPBE": 0.0}}, {"defect": "Cu in place of Rh, with one Rh vacancy", "searched": {"PET-MAD": {"starts": 82, "forms": 50, "paths": 140}, "r²SCAN": {"forms": 12, "paths": 6, "further_tops_looked_at": 6}}, "forms": [{"form": "A", "Cu": {"height_A": -1.04, "neighbours_A": {"O": [2.47], "Al": [2.51], "Rh": [2.6, 2.6, 2.61, 2.62, 2.63, 2.64, 2.67, 2.77, 2.79]}, "next_atom_beyond_those_A": 3.52, "Voronoi_volume_A3": 13.5, "from_the_nearest_Rh_site_A": 0.12, "Bader_charge_e": 0.17, "moment_muB": 0.0}, "emptiest_Rh_site_before_it_was_emptied": {"height_A": -0.97, "neighbours_A": {"O": [2.33], "Al": [2.54], "Rh": [2.61, 2.61, 2.62, 2.62, 2.66, 2.67, 2.71, 2.84, 2.84]}, "next_atom_beyond_those_A": 3.47, "Voronoi_volume_A3": 13.5}, "nearest_atom_to_that_site_now_A": 2.37, "Cu_to_that_A": 4.62, "over_the_lowest_form_eV": {"r²SCAN": 0.0}}, {"form": "B", "Cu": {"height_A": -1.04, "neighbours_A": {"O": [2.46], "Al": [2.51], "Rh": [2.61, 2.61, 2.61, 2.62, 2.62, 2.63, 2.68, 2.77, 2.79]}, "next_atom_beyond_those_A": 3.5, "Voronoi_volume_A3": 13.5, "from_the_nearest_Rh_site_A": 0.12, "Bader_charge_e": 0.17, "moment_muB": 0.0}, "emptiest_Rh_site_before_it_was_emptied": {"height_A": -0.97, "neighbours_A": {"O": [2.33], "Al": [2.54], "Rh": [2.61, 2.61, 2.62, 2.62, 2.66, 2.67, 2.71, 2.84, 2.84]}, "next_atom_beyond_those_A": 3.47, "Voronoi_volume_A3": 13.5}, "nearest_atom_to_that_site_now_A": 2.37, "Cu_to_that_A": 4.61, "over_the_lowest_form_eV": {"r²SCAN": 0.01}}, {"form": "C", "Cu": {"height_A": -1.03, "neighbours_A": {"O": [2.45], "Al": [2.54], "Rh": [2.59, 2.62, 2.63, 2.64, 2.65, 2.65, 2.73, 2.78]}, "next_atom_beyond_those_A": 3.53, "Voronoi_volume_A3": 14.7, "from_the_nearest_Rh_site_A": 0.09, "Bader_charge_e": 0.2, "moment_muB": 0.01}, "emptiest_Rh_site_before_it_was_emptied": {"height_A": -0.97, "neighbours_A": {"O": [2.33], "Al": [2.54], "Rh": [2.61, 2.61, 2.62, 2.62, 2.66, 2.67, 2.71, 2.84, 2.84]}, "next_atom_beyond_those_A": 3.47, "Voronoi_volume_A3": 13.5}, "nearest_atom_to_that_site_now_A": 2.37, "Cu_to_that_A": 2.57, "over_the_lowest_form_eV": {"r²SCAN": 0.05}}, {"form": "D", "Cu": {"height_A": -1.03, "neighbours_A": {"O": [2.43], "Al": [2.49], "Rh": [2.58, 2.6, 2.61, 2.62, 2.63, 2.64, 2.66, 2.75]}, "next_atom_beyond_those_A": 3.5, "Voronoi_volume_A3": 13.9, "from_the_nearest_Rh_site_A": 0.08, "Bader_charge_e": 0.12, "moment_muB": 0.01}, "emptiest_Rh_site_before_it_was_emptied": {"height_A": -0.97, "neighbours_A": {"O": [2.33], "Al": [2.54], "Rh": [2.61, 2.61, 2.62, 2.62, 2.66, 2.67, 2.71, 2.84, 2.84]}, "next_atom_beyond_those_A": 3.47, "Voronoi_volume_A3": 13.5}, "nearest_atom_to_that_site_now_A": 2.39, "Cu_to_that_A": 2.82, "over_the_lowest_form_eV": {"r²SCAN": 0.18}}, {"form": "E", "Cu": {"height_A": -1.03, "neighbours_A": {"O": [2.43], "Al": [2.49], "Rh": [2.59, 2.59, 2.62, 2.62, 2.63, 2.64, 2.65, 2.75]}, "next_atom_beyond_those_A": 3.47, "Voronoi_volume_A3": 13.8, "from_the_nearest_Rh_site_A": 0.08, "Bader_charge_e": 0.12, "moment_muB": 0.01}, "emptiest_Rh_site_before_it_was_emptied": {"height_A": -0.97, "neighbours_A": {"O": [2.33], "Al": [2.54], "Rh": [2.61, 2.61, 2.62, 2.62, 2.66, 2.67, 2.71, 2.84, 2.84]}, "next_atom_beyond_those_A": 3.47, "Voronoi_volume_A3": 13.5}, "nearest_atom_to_that_site_now_A": 2.39, "Cu_to_that_A": 2.82, "over_the_lowest_form_eV": {"r²SCAN": 0.18}}], "lowest_form_over_the_lowest_state_of_Cu_here_eV": {"r²SCAN": 0.96, "PBEsol": 1.02, "RPBE": 0.81}, "main_hops": [{"hop": 1, "between_forms": ["one that isn't listed", "one that isn't listed"], "atoms_that_move_A": [["Rh", 2.52]], "Rh_at_the_top": {"height_A": -0.92, "neighbours_A": {"Cu": [2.44], "Rh": [2.44, 2.49, 2.88, 2.98], "O": [2.62, 2.63], "Al": [2.69]}, "next_atom_beyond_those_A": 3.23, "Voronoi_volume_A3": 16.6, "Bader_charge_e": 0.11, "moment_muB": 0.91}, "top_over_the_lowest_form_eV": {"r²SCAN": 1.41}}, {"hop": 2, "between_forms": ["D", "one that isn't listed"], "atoms_that_move_A": [["Rh", 2.69]], "Rh_at_the_top": {"height_A": -1.78, "neighbours_A": {"Cu": [2.47], "Rh": [2.5, 2.51, 2.54, 2.67, 2.79, 2.96, 3.07], "Al": [2.65]}, "next_atom_beyond_those_A": 3.38, "Voronoi_volume_A3": 16.5, "Bader_charge_e": -0.26, "moment_muB": 0.05}, "top_over_the_lowest_form_eV": {"r²SCAN": 1.42}}, {"hop": 3, "between_forms": ["D", "E"], "atoms_that_move_A": [["Cu", 2.8]], "Cu_at_the_top": {"height_A": -1.23, "neighbours_A": {"Rh": [2.31, 2.35, 2.52, 2.69, 2.71], "Al": [2.35]}, "next_atom_beyond_those_A": 3.03, "Voronoi_volume_A3": 16.3, "Bader_charge_e": -0.02, "moment_muB": 0.0}, "top_over_its_two_ends_eV": {"r²SCAN": [1.3, 1.29]}, "top_over_the_lowest_form_eV": {"r²SCAN": 1.47}}, {"hop": 4, "between_forms": ["one that isn't listed", "D"], "atoms_that_move_A": [["Rh", 2.48]], "Rh_at_the_top": {"height_A": -0.99, "neighbours_A": {"Cu": [2.41], "Rh": [2.47, 2.48, 2.74, 2.84], "Al": [2.61], "O": [2.72, 2.74]}, "next_atom_beyond_those_A": 3.25, "Voronoi_volume_A3": 16.4, "Bader_charge_e": -0.05, "moment_muB": 0.51}, "top_over_the_lowest_form_eV": {"r²SCAN": 1.48}}], "lowest_route_along_[-101]": {"hops_in_a_repeat": 7, "repeat_A": {"[-101]": 4.03, "[1-21]": 2.33}, "highest_hop": 4, "migration_barrier_eV": {"r²SCAN": 1.48, "PBEsol": 1.6, "RPBE": 1.37}}, "lowest_route_along_[1-21]": {"hops_in_a_repeat": 7, "repeat_A": {"[-101]": 4.03, "[1-21]": 2.33}, "highest_hop": 4, "migration_barrier_eV": {"r²SCAN": 1.48, "PBEsol": 1.6, "RPBE": 1.37}}}, {"defect": "Cu as an interstitial, or on a site beside an interstitial Rh atom", "searched": {"PET-MAD": {"starts": 104, "paths": 217}, "r²SCAN": {"paths": 1, "further_tops_looked_at": 3}}, "main_hops": [{"hop": 1, "between_forms": ["B", "C"], "atoms_that_move_A": [["Cu", 2.29], ["Al", 1.17]], "Cu_at_the_top": {"height_A": 0.33, "neighbours_A": {"O": [1.9, 1.91]}, "next_atom_beyond_those_A": 2.26, "Voronoi_volume_A3": 10.2, "Bader_charge_e": 0.56, "moment_muB": -0.0}}], "lowest_route_along_[-101]": {"hops_in_a_repeat": 4, "repeat_A": {"[-101]": 4.03, "[1-21]": 2.33}, "highest_hop": 1}, "lowest_route_along_[1-21]": {"hops_in_a_repeat": 4, "repeat_A": {"[-101]": 4.03, "[1-21]": 2.33}, "highest_hop": 1}}], "result": {"in the perfect crystal": {"carried_in_r²SCAN_by": "Cu in place of Rh, with one Rh vacancy", "activation_energy_eV": {"r²SCAN": 3.44, "PBEsol": 3.78, "RPBE": 3.21}}, "along [-101]": {"carried_in_r²SCAN_by": "Cu in place of Rh, with one Rh vacancy", "activation_energy_eV": {"r²SCAN": 2.44, "PBEsol": 2.62, "RPBE": 2.18}}, "along [1-21]": {"carried_in_r²SCAN_by": "Cu in place of Rh, with one Rh vacancy", "activation_energy_eV": {"r²SCAN": 2.44, "PBEsol": 2.62, "RPBE": 2.18}}, "easiest_top_over_the_lowest_state_in_the_perfect_crystal_eV": {"r²SCAN": 2.19, "PBEsol": 2.3, "RPBE": 1.9}, "easiest_direction_less_the_perfect_crystal_eV": {"r²SCAN": -1.0, "PBEsol": -1.17, "RPBE": -1.03}, "with_the_segregation_energy_counted": {"about": "That difference plus the segregation energy is the change in the activation energy of the flux of Cu, while it's dilute and in equilibrium with the perfect crystal. A strongly bound one soon fills its sites, and then gains less.", "easiest_direction_less_the_perfect_crystal_eV": {"r²SCAN": -1.24, "PBEsol": -1.49, "RPBE": -1.31}, "agreement": "The methods agree on the sign. In r²SCAN, PBEsol and RPBE that flux has a lower activation energy along the interface. They span 0.25 eV, or 17% of the largest."}, "log10_rates": {"about": "The common logarithm of (kT/h) exp(−E/kT), per second, with that activation energy as E. The prefactor is assumed, and entropies and correlation are left out, so it may be off by a few powers of ten.", "at_100_C": {"easiest direction": {"r²SCAN": -20.1, "PBEsol": -22.5, "RPBE": -16.6, "spread": 5.9}, "perfect crystal": {"r²SCAN": -33.6, "PBEsol": -38.2, "RPBE": -30.5, "spread": 7.7}}, "at_400_C": {"easiest direction": {"r²SCAN": -5.1, "PBEsol": -6.5, "RPBE": -3.2, "spread": 3.3}, "perfect crystal": {"r²SCAN": -12.6, "PBEsol": -15.2, "RPBE": -10.9, "spread": 4.3}}}}, "structures": {"of": "Cu in place of Rh, with one Rh vacancy, at the interface, relaxed in r²SCAN", "cell_A": [[8.0621, 4.6546, 0.0], [-8.0621, 4.6546, 0.0], [0.0, 0.0, 24.9]], "interface_at_z_A": 12.45, "symbols": "O O O Al O O O Al O O O Al O O O Al Rh Rh Rh Rh Rh Rh Rh Rh Rh Rh Rh Rh Al O O O Al Al O O O Al Al O O O Al Al Al O O O Al Al O O O Al Al O O O Al Al Al O O O Al Al O O O Al Al O O O Al Al Al O O O Al Al O O O Al Al O O O Al Al Rh Rh Rh Rh Rh Rh Rh Rh Rh Rh Rh Rh Rh Rh Rh Rh Rh Rh Rh Rh Rh Rh Rh Rh Rh Rh Rh Rh Rh Rh Rh Rh Rh Rh Rh Rh Rh Rh Rh Rh Rh Rh Rh Rh Rh Rh Rh Rh Rh Rh Rh Rh Rh Rh Rh Rh Rh Rh Rh Rh Rh Rh Rh Rh Rh Rh Rh Rh Rh Rh Cu", "lowest_form_A": [[1.31, 0.84, 20.36], [2.65, 3.04, 20.36], [0.08, 3.1, 20.36], [-1.34, 2.33, 20.96], [-2.72, 3.17, 20.36], [-1.38, 5.37, 20.36], [-3.95, 5.43, 20.36], [-5.37, 4.66, 20.96], [5.34, 3.17, 20.36], [6.68, 5.37, 20.36], [4.11, 5.43, 20.36], [2.69, 4.66, 20.96], [1.31, 5.5, 20.36], [2.65, 7.69, 20.36], [0.08, 7.76, 20.36], [-1.34, 6.98, 20.96], [1.34, 3.87, 23.28], [0.01, 1.55, 23.28], [2.69, 1.56, 23.28], [-2.7, 6.2, 23.28], [-4.02, 3.88, 23.28], [-1.34, 3.89, 23.28], [5.37, 6.2, 23.28], [4.04, 3.88, 23.28], [6.72, 3.89, 23.28], [1.34, 8.53, 23.28], [0.01, 6.2, 23.28], [2.69, 6.22, 23.28], [-0.02, -0.01, 13.42], [1.42, 3.79, 13.79], [0.03, 1.66, 13.8], [2.61, 1.53, 13.77], [-1.35, 2.32, 14.79], [1.36, 2.32, 15.02], [-1.33, 0.87, 15.98], [-0.08, 3.06, 15.96], [-2.6, 3.06, 15.99], [0.01, -0.0, 16.91], [-1.34, 2.33, 17.39], [0.03, 1.44, 18.18], [2.77, 1.62, 18.18], [1.25, 3.92, 18.18], [1.35, 2.33, 19.24], [0.0, 0.0, 19.49], [-4.0, 2.31, 13.41], [-2.59, 6.09, 13.88], [-4.0, 3.98, 13.79], [-1.47, 3.83, 13.79], [-5.36, 4.66, 14.77], [-2.68, 4.66, 15.05], [-5.36, 3.2, 15.96], [-4.13, 5.37, 15.99], [-6.63, 5.38, 15.95], [-4.03, 2.32, 16.9], [-5.36, 4.66, 17.38], [-4.01, 3.77, 18.18], [-1.25, 3.95, 18.19], [-2.79, 6.24, 18.18], [-2.68, 4.65, 19.24], [-4.03, 2.33, 19.49], [4.13, 2.26, 13.3], [5.45, 6.1, 13.87], [4.07, 3.94, 13.77], [6.59, 3.83, 13.79], [2.7, 4.63, 14.76], [5.38, 4.65, 15.05], [2.7, 3.2, 15.96], [3.94, 5.37, 15.97], [1.43, 5.37, 15.95], [4.04, 2.33, 16.9], [2.69, 4.65, 17.38], [4.05, 3.77, 18.18], [6.81, 3.95, 18.19], [5.28, 6.24, 18.18], [5.38, 4.65, 19.24], [4.03, 2.33, 19.49], [-0.02, 4.66, 13.44], [1.43, 8.45, 13.79], [0.03, 6.33, 13.79], [2.58, 6.17, 13.79], [-1.35, 6.97, 14.79], [1.35, 6.98, 15.04], [-1.32, 5.52, 15.99], [-0.08, 7.72, 15.96], [-2.59, 7.71, 16.0], [0.01, 4.65, 16.91], [-1.34, 6.98, 17.39], [0.03, 6.1, 18.18], [2.77, 6.27, 18.18], [1.25, 8.57, 18.18], [1.35, 6.98, 19.24], [0.0, 4.66, 19.49], [-1.35, 0.79, 0.55], [-2.68, 3.1, 0.55], [-0.02, 3.1, 0.55], [-0.01, 0.01, 2.72], [-1.36, 2.33, 2.74], [1.33, 2.33, 2.72], [-2.7, 1.57, 4.95], [-0.02, 1.56, 4.93], [2.67, 1.56, 4.93], [-1.36, 0.78, 7.14], [-2.71, 3.12, 7.13], [-0.02, 3.12, 7.14], [-0.03, 0.01, 9.35], [-1.38, 2.34, 9.3], [1.32, 2.35, 9.32], [-0.07, 1.65, 11.49], [2.59, 1.52, 11.49], [-5.38, 3.12, 0.55], [-6.72, 5.43, 0.55], [-4.05, 5.43, 0.54], [-4.04, 2.33, 2.72], [-5.39, 4.66, 2.74], [-2.7, 4.66, 2.72], [-6.74, 3.88, 4.95], [-4.05, 3.89, 4.93], [-1.36, 3.89, 4.93], [-5.4, 3.12, 7.14], [-6.74, 5.45, 7.15], [-4.05, 5.44, 7.14], [-4.05, 2.34, 9.31], [-5.39, 4.67, 9.34], [-2.71, 4.69, 9.33], [-6.66, 3.84, 11.5], [-4.01, 4.01, 11.5], [-1.48, 3.89, 11.49], [2.68, 3.12, 0.55], [1.35, 5.43, 0.55], [4.01, 5.43, 0.54], [4.02, 2.33, 2.72], [2.68, 4.66, 2.74], [5.36, 4.66, 2.72], [1.33, 3.88, 4.95], [4.01, 3.89, 4.93], [6.7, 3.89, 4.93], [2.67, 3.12, 7.14], [1.32, 5.45, 7.14], [4.0, 5.44, 7.14], [4.03, 2.33, 9.36], [2.66, 4.66, 9.33], [5.36, 4.66, 9.3], [1.39, 3.85, 11.51], [4.03, 3.98, 11.49], [6.57, 3.82, 11.49], [-1.35, 5.45, 0.55], [-2.68, 7.75, 0.55], [-0.02, 7.76, 0.55], [-0.01, 4.66, 2.72], [-1.36, 6.99, 2.74], [1.33, 6.99, 2.72], [-2.7, 6.22, 4.94], [-0.02, 6.21, 4.93], [2.67, 6.22, 4.93], [-1.37, 5.44, 7.14], [-2.71, 7.76, 7.13], [-0.03, 7.77, 7.14], [-0.03, 4.67, 9.35], [-1.4, 6.97, 9.35], [1.31, 7.0, 9.32], [-0.07, 6.3, 11.49], [2.6, 6.18, 11.51], [-2.69, 1.55, 11.4]], "top_of_the_easiest_route_A": [[1.31, 0.84, 20.36], [2.65, 3.04, 20.36], [0.08, 3.1, 20.36], [-1.34, 2.33, 20.96], [-2.72, 3.17, 20.36], [-1.38, 5.37, 20.36], [-3.95, 5.43, 20.36], [-5.37, 4.66, 20.96], [5.34, 3.17, 20.36], [6.68, 5.37, 20.36], [4.11, 5.43, 20.36], [2.69, 4.66, 20.96], [1.31, 5.5, 20.36], [2.65, 7.69, 20.36], [0.08, 7.76, 20.36], [-1.34, 6.98, 20.96], [1.34, 3.87, 23.28], [0.01, 1.55, 23.28], [2.69, 1.56, 23.28], [-2.7, 6.2, 23.28], [-4.02, 3.88, 23.28], [-1.34, 3.89, 23.28], [5.37, 6.2, 23.28], [4.04, 3.88, 23.28], [6.72, 3.89, 23.28], [1.34, 8.53, 23.28], [0.01, 6.2, 23.28], [2.69, 6.22, 23.28], [-0.01, 0.0, 13.42], [1.45, 3.8, 13.8], [0.04, 1.68, 13.8], [2.62, 1.55, 13.77], [-1.34, 2.34, 14.79], [1.36, 2.34, 15.03], [-1.33, 0.88, 15.98], [-0.08, 3.07, 15.96], [-2.6, 3.07, 15.99], [0.01, 0.01, 16.9], [-1.34, 2.33, 17.39], [0.02, 1.45, 18.18], [2.77, 1.62, 18.18], [1.24, 3.92, 18.19], [1.35, 2.33, 19.24], [0.0, 0.0, 19.49], [-4.06, 2.29, 13.38], [-2.63, 6.16, 13.77], [-3.99, 3.97, 13.77], [-1.45, 3.87, 13.8], [-5.35, 4.68, 14.75], [-2.69, 4.66, 15.02], [-5.36, 3.23, 15.98], [-4.11, 5.4, 15.95], [-6.63, 5.39, 15.94], [-4.03, 2.34, 16.91], [-5.37, 4.66, 17.38], [-4.01, 3.78, 18.18], [-1.26, 3.96, 18.18], [-2.79, 6.25, 18.18], [-2.69, 4.66, 19.24], [-4.03, 2.33, 19.49], [4.04, 2.45, 13.3], [5.45, 6.15, 13.86], [4.06, 4.06, 13.82], [6.58, 3.86, 13.78], [2.7, 4.67, 14.81], [5.36, 4.68, 15.05], [2.69, 3.21, 15.98], [3.94, 5.39, 16.02], [1.41, 5.38, 15.98], [4.03, 2.33, 16.9], [2.69, 4.66, 17.4], [4.05, 3.77, 18.19], [6.8, 3.96, 18.18], [5.28, 6.25, 18.19], [5.38, 4.66, 19.24], [4.03, 2.33, 19.49], [0.03, 4.67, 13.45], [1.44, 8.46, 13.78], [0.03, 6.35, 13.78], [2.57, 6.19, 13.88], [-1.36, 7.0, 14.77], [1.36, 6.99, 15.05], [-1.34, 5.54, 15.95], [-0.08, 7.73, 15.95], [-2.6, 7.72, 15.97], [-0.0, 4.66, 16.91], [-1.34, 6.99, 17.38], [0.02, 6.11, 18.18], [2.77, 6.29, 18.19], [1.24, 8.58, 18.18], [1.34, 6.99, 19.24], [0.0, 4.66, 19.49], [-1.34, 0.78, 0.55], [-2.68, 3.09, 0.55], [-0.01, 3.09, 0.55], [-0.0, -0.02, 2.72], [-1.34, 2.32, 2.74], [1.34, 2.31, 2.72], [-2.69, 1.53, 4.94], [-0.01, 1.53, 4.94], [2.68, 1.53, 4.93], [-1.36, 0.75, 7.16], [-2.7, 3.07, 7.14], [-0.0, 3.08, 7.14], [-0.03, -0.03, 9.36], [-1.34, 2.3, 9.3], [1.35, 2.29, 9.31], [0.07, 1.59, 11.49], [2.66, 1.48, 11.49], [-5.38, 3.11, 0.55], [-6.71, 5.42, 0.55], [-4.04, 5.42, 0.55], [-4.03, 2.31, 2.72], [-5.38, 4.64, 2.74], [-2.69, 4.64, 2.72], [-6.72, 3.86, 4.94], [-4.03, 3.87, 4.94], [-1.35, 3.86, 4.94], [-5.38, 3.07, 7.15], [-6.73, 5.4, 7.15], [-4.04, 5.4, 7.14], [-4.05, 2.27, 9.36], [-5.38, 4.61, 9.34], [-2.69, 4.62, 9.32], [-6.62, 3.76, 11.51], [-4.0, 3.89, 11.48], [-1.34, 3.85, 11.5], [2.68, 3.11, 0.55], [1.35, 5.42, 0.55], [4.02, 5.42, 0.54], [4.03, 2.32, 2.72], [2.69, 4.64, 2.74], [5.37, 4.64, 2.72], [1.33, 3.85, 4.93], [4.03, 3.86, 4.93], [6.72, 3.86, 4.95], [2.69, 3.07, 7.12], [1.33, 5.42, 7.11], [4.02, 5.4, 7.11], [4.02, 2.3, 9.34], [2.64, 4.62, 9.22], [5.29, 4.64, 9.39], [1.44, 3.81, 11.48], [6.58, 3.82, 11.5], [-1.35, 5.44, 0.55], [-2.68, 7.74, 0.55], [-0.02, 7.75, 0.55], [-0.0, 4.64, 2.72], [-1.35, 6.97, 2.74], [1.34, 6.97, 2.72], [-2.69, 6.19, 4.94], [-0.01, 6.19, 4.93], [2.68, 6.19, 4.92], [-1.35, 5.41, 7.15], [-2.7, 7.74, 7.16], [-0.01, 7.74, 7.15], [-0.01, 4.64, 9.34], [-1.37, 6.97, 9.35], [1.34, 6.94, 9.32], [-2.6, 6.14, 11.5], [0.06, 6.28, 11.5], [3.45, 5.26, 11.46], [-2.42, 1.6, 11.53]]}, "run_times": ["search for forms and paths on the learned potential PET-MAD, 19 runs (107 to 165 atoms): 3 to 1,201 s each on 8 vCPUs (AMD EPYC, Intel Xeon).", "search for forms and paths on the learned potential PET-MAD, 2 runs (163 to 165 atoms): 984 to 1,308 s each on 16 vCPUs (AMD EPYC, Intel Xeon).", "r²SCAN relaxations of forms, paths and saddles in the DFT code, 28 runs (163 to 165 atoms): 109 to 1,707 s each on 16 vCPUs (AMD EPYC, Intel Xeon).", "r²SCAN single point, with a search for lower electronic states, in the DFT code, 17 runs (107 to 165 atoms): 43 to 135 s each on one H100.", "PBEsol stresses of the perfect crystal, for its lattice, in the DFT code (1 atoms): 6 s on 16 vCPUs (AMD EPYC).", "PBEsol single point, with a search for lower electronic states, in the DFT code, 7 runs (108 to 164 atoms): 22 to 31 s each on one H100.", "RPBE stresses of the perfect crystal, for its lattice, in the DFT code (1 atoms): 5 s on 16 vCPUs (AMD EPYC).", "RPBE single point, with a search for lower electronic states, in the DFT code, 7 runs (108 to 164 atoms): 24 to 35 s each on one H100.", "PBEsol single point, with a search for lower electronic states, in the DFT code, 5 runs (107 to 165 atoms): 221 to 831 s each on 16 vCPUs (AMD EPYC 9755, Intel Xeon).", "RPBE single point, with a search for lower electronic states, in the DFT code, 5 runs (107 to 165 atoms): 241 to 718 s each on 16 vCPUs (AMD EPYC, Intel Xeon).", "r²SCAN single point, with a search for lower electronic states, in the DFT code, 2 runs (108 to 164 atoms): 37 to 96 s each on one H200.", "PBEsol single point, with a search for lower electronic states, in the DFT code (164 atoms): 34 s on one H200.", "RPBE single point, with a search for lower electronic states, in the DFT code (164 atoms): 40 s on one H200.", "r²SCAN relaxations of forms, paths and saddles in the DFT code, 6 runs (107 to 108 atoms): 293 to 1,008 s each on 8 vCPUs (AMD EPYC, Intel Xeon).", "r²SCAN single point, with a search for lower electronic states, in the DFT code, 5 runs (107 atoms): 468 to 1,253 s each on 16 vCPUs (AMD EPYC, Intel Xeon)."]}